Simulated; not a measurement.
{"property": "local vibrational modes of a defect", "host": "β-Si₃N₄", "formula": "Si3N4", "defect": "B on a site of Si", "symbol": "B_Si", "charge": "-1", "space_group_of_the_host": "P6_3/m", "series": ["Local modes of an atom on a site of Si in β-Si₃N₄", "Local modes of B_Si in β-Si₃N₄, by charge", "Local modes of B_Si(-1) across hosts"], "method": "Every value is calculated by DFT, and not measured, in the plane-wave PAW program VASP 6.6.1, and is in the meta-GGA r²SCAN unless it's under another method's name. The cell has 84 sites, on the lattice of r²SCAN in our DFT code, with one mean-value k-point, a cutoff of 500 eV and the PAW files B_GW, N_GW_new and Si. Its charge has a uniform background, and its forces no correction for that. Each run began with a rough one in PBEsol, from neutral atoms, whose mismatch in charge can set off a BRMIX warning there. The form and spin that it starts from were the lowest at this charge in HSE06, in a search of many sites, shapes and spins in our DFT code, on an earlier build, in which this charge is stable for some Fermi levels. That leaves out states whose carrier spreads into the host's bands. Such a search misses a lower form in about 4% of cases. r²SCAN relaxed that start, and moved the light atom (B#1) by ±0.02 Å along three axes. The other force constants began as the perfect supercell's in r²SCAN, with guessed springs for new bonds. Those that a local mode needs were then calculated, by further moves along it, until at least 95% of it lay along calculated moves. That analysis is by our own code. To compare methods, the screened hybrid HSE06 and the GGAs PBEsol and RPBE were each set to relax the defect in that cell, and to move it there along the highest of those modes, up to three (only the highest of a degenerate set), allowing for a small change in their shape. All keep that one lattice. Each method's own would change its values. There is no dispersion term, spin–orbit coupling, temperature or zero-point expansion of the lattice.", "lab_check": "For modes of heavier atoms, r²SCAN passed a check against 45 measured lines in semiconductors, with none in an oxide. It found no mode for one. Its harmonic values of the rest were 2.0% off on average and 9% at worst, and its changes between defects in one host were 8% off, with the right sign in 269 of the 270 that were over 3%. HSE06 was about 2% off, and PBEsol and RPBE 3 to 4% too low. Over both H and heavier atoms, 45 isotope shifts were 4.6% off. Most of the measured lines were read in abstracts, reviews and tables, and no mode in a gap of the host's bands was among them.", "known_error": "In 95 defects in oxides, nitrides and other crystals with wide gaps, a cell of about twice this size changed local modes by 0.5% on average and 2.6% at most, but for one that relaxed otherwise. A 2×2×2 k-mesh changed those of about 120 defects by 0.2% on average and 3% at most. Harder PAW files at 950 eV changed 115 defects' modes by 0.5% on average and 7% at most. Moving every atom changed three defects' by at most 0.2%. A mode near a band's edge can count as local in one cell and not in another, and one can be missed if it's weakly localised, above all in a gap, or if it lies mostly on a displaced neighbour. Under 1,000 cm⁻¹ HSE06's values, which come from its forces, are now and then rough. ", "definitions": "A local mode here lies outside the perfect crystal's phonon bands (over 1% above their top, or in a gap and 2.5% clear of them), and has at least 30% of its kinetic energy on the light atoms and their neighbours. The defect's other atoms may have modes of their own, which are given apart, and only where they were calculated and lie over 2% above the bands. The point group is that of the atoms within about 3 Å of the defect, to 0.05 Å. Modes that it makes degenerate are given as one, at their mean, since the cell's shape and its k-points can split them, and can lower the point group too. Wavenumbers are harmonic unless they're called anharmonic, and are for each element's commonest isotope. Whether a mode shows in infrared absorption or Raman scattering isn't calculated. A light atom's force constants and own wavenumbers are with every other atom held, along its three principal axes, and aren't lines of a spectrum. Its quartiles are those of the wavenumbers among which its kinetic energy along that axis is shared once all atoms move. Inside the host's bands these are rough, since they rest mostly on the perfect crystal's force constants, and are no sharp lines. A small v is a vacancy.", "structure_in_r²SCAN": {"shape": "One B lies on a 4-fold site of Si, with 4 N at 1.61 to 1.63 Å.", "point_group": "Cs", "atoms_Å": {"B#1": "0.000 0.000 0.000", "N#2": "-1.467 -0.652 0.001", "N#3": "-0.172 1.612 -0.002", "N#4": "0.789 -0.436 -1.355", "N#5": "0.791 -0.434 1.354", "Si#6": "2.364 -1.131 -1.424", "Si#7": "0.008 -0.022 -2.837", "Si#8": "-0.193 2.599 1.417", "Si#9": "-1.744 -2.348 0.002", "Si#10": "2.365 -1.130 1.422", "Si#11": "-2.871 0.337 -0.005"}, "largest_force_left_eV/Å": 0.006}, "electrons_in_r²SCAN": {"net_spin_μB": 0, "least_gap_within_one_spin_at_the_k_point_eV": 5.26, "energies_of_other_net_spins_above_it_unrelaxed_eV": {"2 μB": 5.33}}, "top_of_the_host's_phonon_bands_in_r²SCAN": "1121 cm⁻¹, from the force constants of a perfect cell of 168 sites. Those lack the long-range field of the longest longitudinal optical waves, which may lie higher, or in a gap. Without that field a gap among the optical bands can also close, and a mode in it then isn't listed.", "local_modes": [{"r²SCAN_wavenumber_cm⁻¹": 806, "degeneracy": 1, "lies": "in the gap between the host's phonon bands, from 735 to 854 cm⁻¹", "motion": "It's mostly a motion of other atoms, with under a tenth of its kinetic energy on B#1.", "shares_of_its_kinetic_energy": {"N#3": 0.31, "N#2": 0.26, "Si#9": 0.09, "Si#8": 0.06, "Si#11": 0.03}, "moves_for_a_longest_of_1": {"B#1": "-0.05 -0.10 0.01", "N#2": "0.76 0.52 0.00", "N#3": "-0.11 0.99 0.01", "N#4": "-0.06 -0.09 0.14", "N#5": "-0.05 -0.09 -0.11", "Si#7": "0.03 0.08 -0.04", "Si#8": "0.04 -0.28 -0.15", "Si#9": "-0.18 -0.32 0.01", "Si#11": "-0.22 0.00 0.00"}, "changes_of_bonds_with_those_moves": {"B#1–N#2": -0.99, "B#1–N#3": 1.09, "B#1–N#5": -0.1, "B#1–N#4": -0.12}, "by_method_cm⁻¹": {"r²SCAN": 806, "HSE06": 818, "PBEsol": 820, "RPBE": 821}, "methods'_range_as_%_of_their_mean": 1.8}, {"r²SCAN_wavenumber_cm⁻¹": 786, "degeneracy": 1, "lies": "in the gap between the host's phonon bands, from 735 to 854 cm⁻¹", "motion": "It's mostly a motion of other atoms, with under a tenth of its kinetic energy on B#1.", "shares_of_its_kinetic_energy": {"N#5": 0.18, "N#4": 0.17, "N#2": 0.14, "Si#10": 0.08, "N#3": 0.07, "Si#11": 0.07, "Si#6": 0.06, "Si#7": 0.03, "Si#8": 0.02}, "moves_for_a_longest_of_1": {"B#1": "0.15 -0.01 0.02", "N#2": "0.89 0.13 0.01", "N#3": "-0.16 -0.61 0.02", "N#4": "0.49 -0.27 -0.79", "N#5": "0.49 -0.26 0.83", "Si#6": "-0.34 0.16 0.20", "Si#7": "0.01 -0.05 0.28", "Si#8": "-0.01 0.19 0.15", "Si#9": "-0.14 -0.18 -0.01", "Si#10": "-0.36 0.18 -0.24", "Si#11": "-0.42 0.07 -0.03"}, "changes_of_bonds_with_those_moves": {"B#1–N#2": -0.74, "B#1–N#3": -0.56, "B#1–N#5": 0.91, "B#1–N#4": 0.91}, "by_method_cm⁻¹": {"r²SCAN": 786, "HSE06": 796, "PBEsol": 794, "RPBE": 797}, "methods'_range_as_%_of_their_mean": 1.3}, {"r²SCAN_wavenumber_cm⁻¹": 775, "degeneracy": 1, "lies": "in the gap between the host's phonon bands, from 735 to 854 cm⁻¹, but so near them that the longest longitudinal optical waves, which the cell lacks, may reach it", "motion": "It's mostly a motion of other atoms, with under a tenth of its kinetic energy on B#1.", "shares_of_its_kinetic_energy": {"N#4": 0.28, "N#5": 0.26, "Si#7": 0.12, "Si#6": 0.05, "Si#10": 0.05}, "moves_for_a_longest_of_1": {"B#1": "-0.03 0.02 -0.05", "N#2": "-0.03 -0.01 -0.12", "N#3": "0.01 -0.02 0.13", "N#4": "-0.34 0.13 0.93", "N#5": "0.33 -0.11 0.91", "Si#6": "0.27 -0.10 -0.11", "Si#7": "-0.12 0.07 -0.43", "Si#8": "0.03 -0.09 -0.05", "Si#10": "-0.26 0.07 -0.11"}, "changes_of_bonds_with_those_moves": {"B#1–N#5": 1.01, "B#1–N#4": -1.0}, "by_method_cm⁻¹": {"r²SCAN": 775, "HSE06": 787, "PBEsol": 790, "RPBE": 792}, "methods'_range_as_%_of_their_mean": 2.2}], "light_atoms_in_r²SCAN": [{"atom": "B#1", "neighbours_Å": {"N#2": 1.605, "N#3": 1.621, "N#5": 1.627, "N#4": 1.627}, "principal_axes": [{"axis": "0.01 -0.02 1.00", "force_constant_eV/Å²": 20.2, "own_wavenumber_cm⁻¹": 707, "quartiles_cm⁻¹": [600, 730, 730]}, {"axis": "0.82 -0.57 -0.01", "force_constant_eV/Å²": 19.4, "own_wavenumber_cm⁻¹": 693, "quartiles_cm⁻¹": [610, 700, 720]}, {"axis": "0.57 0.82 0.01", "force_constant_eV/Å²": 18.0, "own_wavenumber_cm⁻¹": 666, "quartiles_cm⁻¹": [560, 720, 740]}]}], "bonds_by_method_Å": {"mean from B#1 to N#2, N#3, N#5 and N#4": {"r²SCAN": 1.62, "HSE06": 1.617, "PBEsol": 1.608, "RPBE": 1.611}}, "host_crystal": {"primitive_cell_Å": ["0.0000 0.0000 -2.9061", "3.8027 -6.5865 0.0000", "-7.6055 0.0000 0.0000"], "supercell_matrices": {"84 sites": [[2, 1, 0], [2, -1, -1], [-2, 0, -1]]}}, "run_times": ["r²SCAN relaxation, force constants and local modes, in VASP, in the small cell (84 atoms): 2,600 s on 16 vCPUs (AMD EPYC).", "HSE06 relaxation and displacements, in VASP, in the small cell (84 atoms): 795 s on 16 vCPUs (Intel Xeon).", "PBEsol relaxation and displacements, in VASP, in the small cell (84 atoms): 286 s on 16 vCPUs (AMD EPYC).", "RPBE relaxation and displacements, in VASP, in the small cell (84 atoms): 306 s on 16 vCPUs (AMD EPYC).", "r²SCAN single point at another spin, in VASP, in the small cell (84 atoms): 109 s on 16 vCPUs (AMD EPYC)."]}